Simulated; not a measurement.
{"material": "Fm-3m NdN(100) on R-3m B₆O(01-12)", "family": "junctions of semiconductors and insulators", "design": {"substrate": "B6O", "film": "NdN", "fit": 1}, "method": "One abrupt interface between two stoichiometric slabs in vacuum, at 0 K, with the film strained to the substrate. Indices are on the axes of each space group's standard setting. Each crystal was relaxed beforehand in r²SCAN+rVV10 in VASP. The learned potential PET-MAD ranked its faces and endings, and with D3 chose the arrangement, and but for magnetic metals and some other magnets set the film's thinning and inner displacements and each slab's far face, which DFT holds as they are. r²SCAN+rVV10 in our DFT code (PAW, 480 eV, dipole correction) relaxed up to 6 Å on each side of the interface, and the same atoms of each slab alone, for up to three pairs of endings. The values are those of the pair with the highest work of separation less the cost of its two cuts, which is the potential's less what the bare slabs gain in DFT. Band edges are those of the unstrained bulk crystals in HSE06, plus any spin–orbit shift from r²SCAN in VASP, lined up by the atoms' potentials in each slab's middle, and followed to the interface along any field there.", "check_against_measurements": {"summary": "The valence offsets were compared with published measurements on 103 pairs, whatever face was measured, and the conduction offsets on 40, many of them derived from measured gaps. They were 0.91 and 0.93 eV off (root mean square). Half of the valence offsets were within 0.38 eV, but 19 missed by over 1 eV, and the worst by 3.9 eV. Sorted afterwards, those with a face that is said to be made neutral by a partly filled plane, or with a warning of a field, did no better than predicting no change, and those with a gap of over 6 eV were about 1.2 eV off. The work and the dipole are unchecked. About a fifth of the library was added after this comparison: most of its magnets, ordered alloys and semimetals, every crystal of over 24 atoms, and those with Pr, Nd or a noble gas.", "properties": {"valence offset": {"bar": "missed, with a mean error in a change of 0.92 eV, against a bar of 0.35 and 1.76 for predicting no change", "least_change_taken_as_resolved": "0.95 eV"}, "conduction offset": {"bar": "missed, with a mean error in a change of 0.70 eV, against a bar of 0.35 and 1.42 for predicting no change", "least_change_taken_as_resolved": "0.95 eV"}}}, "warnings": ["The 4f electrons of Nd are held in the core, as for a trivalent atom, by pslibrary's PAW files with an added f projector that was set by agreement with VASP.", "In real NdN, 4f levels can lie inside this gap, which may then be narrower, and neither code has them.", "Nothing tests how far the two crystals would react in time, or whether this interface could be grown. Other faces, endings or oxygen contents can give very different values."], "substrate": {"formula": "B6O", "space_group": "R-3m", "lattice_lengths_A": [5.373, 5.373, 12.259], "face": "(01-12)", "cells_in_the_ending": 1, "outer_planes_before_relaxing": "B₃, O at 0.6 Å, B₂ at 1.0 Å, B₂ at 1.5 Å", "on_the_relaxed_bare_face": "each element's outermost atom lies at a depth of 0.0 Å for B and 0.5 Å for O", "hse06_gap_eV": 2.8, "r2scan_rvv10_gap_without_spin_orbit_coupling_eV": 2.11, "spin_orbit_coupling_included": false, "bare_ionisation_energy_eV": 6.37, "bare_electron_affinity_eV": 3.56}, "film": {"formula": "NdN", "space_group": "Fm-3m", "lattice_lengths_A": [5.144, 5.144, 5.144], "face": "(100)", "cells_in_the_ending": 1, "outer_planes_before_relaxing": "NdN, NdN at 2.6 Å", "on_the_relaxed_bare_face": "each element's outermost atom lies at a depth of 0.0 Å for Nd and 0.1 Å for N", "note": "The lattice lengths are the unstrained crystal's, and the bare levels the strained film's.", "hse06_gap_eV": 0.5, "r2scan_rvv10_gap_without_spin_orbit_coupling_eV": 0.09, "spin_orbit_coupling_included": true, "bare_ionisation_energy_eV": 3.81, "bare_electron_affinity_eV": 3.32}, "fit": "2 cells of NdN(100) on 1 of B₆O(01-12), with [010] along [01-1-1], in 27.6 Å² and 106 atoms; the film is strained by +4.4% and −0.3% in the plane and −0.8% along its normal", "values": {"valence_offset_eV": 0.4, "conduction_offset_eV": -1.9, "work_of_separation_J_per_m2": 2.29, "shortest_distance_across_A": 1.55, "interface_dipole_eV": -2.15, "alignment": "straddling (type I), with the lower conduction edge in NdN and the higher valence edge in NdN"}, "standard_errors": {}, "definitions": {"valence_offset_eV": "The film's valence edge less the substrate's.", "conduction_offset_eV": "The film's conduction edge less the substrate's.", "work_of_separation_J_per_m2": "The energy to part the interface into two relaxed slabs, with the film still strained.", "shortest_distance_across_A": "The shortest distance between an atom of the substrate and one of the film.", "interface_dipole_eV": "How far joining raises the film's levels against the substrate's, from where a common vacuum level puts them."}, "search": ["the learned potential PET-MAD, with D3's dispersion, relaxed 32 placings, and has a work of separation of 2.77 J/m² for this one", "B₆O ends, before relaxing and in one cell of its face, in B₃, O at 0.6 Å, B₂ at 1.0 Å, B₂ at 1.5 Å", "NdN ends, before relaxing and in one cell of its face, in NdN, NdN at 2.6 Å", "the potential has no spin, and was given La in place of Nd"], "other_endings": [], "bonding": "shortest distance across 1.55 Å (N–B, the film's atom first); contacts within 1.17 times their covalent radii and 0.7 Å of both atoms' shortest: N–B 3.6 per nm² at 1.55 Å, Nd–O 3.6 per nm² at 2.45 Å, Nd–B 18.1 per nm² at 2.66–3.08 Å", "structure": {"cell_A": [[5.13, 0.0, 0.0], [0.0, 5.373, 0.0], [0.0, 0.0, 53.76]], "symbols": "B B B O B B B B B B O B B B B B B O B B B B B B O B B B B B B O B B B B B B O B B B B B B O B B B B B B O B B B B B B O B B B B B B O B B B Nd N Nd N Nd N Nd N Nd N Nd N Nd N Nd N Nd N Nd N Nd N Nd N Nd N Nd N Nd N Nd N Nd N Nd N", "substrate_atoms": 70, "positions_from_the_learned_potential_A": [[0.87, 2.69, 6.81], [2.25, 1.88, 7.08], [2.25, 3.5, 7.08], [0.12, 0.0, 7.39], [0.74, 1.2, 7.74], [0.74, 4.17, 7.74], [3.31, 2.69, 8.18], [4.96, 2.69, 8.21], [2.32, 4.12, 8.68], [2.32, 1.25, 8.68], [2.94, 0.0, 9.13], [0.78, 3.56, 9.44], [0.78, 1.81, 9.44], [2.29, 2.69, 9.69], [3.66, 0.0, 10.42], [0.05, 4.48, 10.66], [0.05, 0.9, 10.65], [3.0, 2.69, 11.01], [3.64, 3.96, 11.45], [3.64, 1.41, 11.45], [0.98, 0.0, 11.88], [2.67, 0.0, 11.92], [0.01, 1.41, 12.35], [0.01, 3.96, 12.35], [0.63, 2.69, 12.8], [3.6, 0.89, 13.14], [3.6, 4.48, 13.14], [5.11, 0.0, 13.39], [1.34, 2.69, 14.11], [2.86, 1.8, 14.36], [2.86, 3.58, 14.36], [0.69, 0.0, 14.7], [1.32, 1.27, 15.15], [1.32, 4.1, 15.15], [3.79, 2.69, 15.59], [0.35, 2.69, 15.62], [2.82, 4.1, 16.06], [2.82, 1.27, 16.06], [3.44, 0.0, 16.51], [1.28, 3.58, 16.85], [1.28, 1.8, 16.85], [2.8, 2.69, 17.1], [4.15, 0.0, 17.82], [0.54, 4.48, 18.07], [0.54, 0.89, 18.07], [3.51, 2.69, 18.41], [4.13, 3.96, 18.86], [4.13, 1.41, 18.86], [1.47, 0.0, 19.3], [3.16, 0.0, 19.33], [0.5, 1.41, 19.77], [0.5, 3.96, 19.77], [1.15, 2.69, 20.18], [4.09, 0.9, 20.57], [4.09, 4.48, 20.57], [0.48, 0.0, 20.79], [1.83, 2.69, 21.49], [3.35, 1.81, 21.79], [3.35, 3.56, 21.79], [1.2, 5.37, 22.08], [1.8, 1.27, 22.52], [1.8, 4.1, 22.52], [4.26, 2.69, 23.05], [0.81, 2.68, 23.01], [3.33, 4.13, 23.47], [3.33, 1.25, 23.47], [3.93, 0.0, 23.85], [1.8, 3.52, 24.11], [1.79, 1.83, 24.12], [3.17, 2.68, 24.74], [0.66, 2.65, 46.95], [0.66, 5.34, 46.84], [0.66, 5.34, 44.4], [0.66, 2.66, 44.49], [0.66, 2.65, 41.77], [0.66, 5.34, 41.77], [0.66, 5.34, 39.22], [0.66, 2.65, 39.22], [0.66, 2.65, 36.66], [0.66, 5.34, 36.66], [0.66, 5.34, 34.11], [0.66, 2.65, 34.11], [0.66, 2.65, 31.56], [0.66, 5.34, 31.56], [0.64, 5.33, 28.96], [0.69, 2.68, 28.96], [0.63, 2.69, 26.42], [0.7, 5.23, 26.64], [3.23, 5.34, 46.95], [3.23, 2.65, 46.84], [3.22, 2.65, 44.4], [3.22, 5.34, 44.49], [3.22, 5.34, 41.77], [3.22, 2.65, 41.77], [3.22, 2.65, 39.22], [3.22, 5.34, 39.22], [3.22, 5.34, 36.66], [3.22, 2.65, 36.66], [3.22, 2.65, 34.11], [3.22, 5.34, 34.11], [3.22, 5.34, 31.56], [3.22, 2.65, 31.56], [3.22, 2.61, 28.96], [3.21, 0.1, 28.93], [3.11, 5.35, 26.19], [3.38, 2.66, 26.24]], "relaxed_positions_A": [[0.87, 2.69, 6.81], [2.25, 1.88, 7.08], [2.25, 3.5, 7.08], [0.12, 0.0, 7.39], [0.74, 1.2, 7.74], [0.74, 4.17, 7.74], [3.31, 2.69, 8.18], [4.96, 2.69, 8.21], [2.32, 4.12, 8.68], [2.32, 1.25, 8.68], [2.94, 0.0, 9.13], [0.78, 3.56, 9.44], [0.78, 1.81, 9.44], [2.29, 2.69, 9.69], [3.66, 0.0, 10.42], [0.05, 4.48, 10.66], [0.05, 0.9, 10.65], [3.0, 2.69, 11.01], [3.64, 3.96, 11.45], [3.64, 1.41, 11.45], [0.98, 0.0, 11.88], [2.67, 0.0, 11.92], [0.01, 1.41, 12.35], [0.01, 3.96, 12.35], [0.63, 2.69, 12.8], [3.6, 0.89, 13.14], [3.6, 4.48, 13.14], [5.11, 0.0, 13.39], [1.34, 2.69, 14.11], [2.86, 1.8, 14.36], [2.86, 3.58, 14.36], [0.69, 0.0, 14.7], [1.32, 1.27, 15.15], [1.32, 4.1, 15.15], [3.79, 2.69, 15.59], [0.35, 2.69, 15.62], [2.82, 4.1, 16.06], [2.82, 1.27, 16.06], [3.44, 0.0, 16.51], [1.28, 3.58, 16.85], [1.28, 1.8, 16.85], [2.8, 2.69, 17.1], [4.15, 0.0, 17.82], [0.54, 4.48, 18.07], [0.54, 0.89, 18.07], [3.51, 2.69, 18.41], [4.13, 3.96, 18.86], [4.13, 1.41, 18.86], [1.47, 0.0, 19.3], [3.16, 0.0, 19.33], [0.5, 1.41, 19.77], [0.5, 3.96, 19.77], [1.15, 2.69, 20.18], [4.1, 0.89, 20.57], [4.1, 4.48, 20.57], [0.48, 0.0, 20.8], [1.84, 2.68, 21.5], [3.36, 1.81, 21.8], [3.36, 3.56, 21.8], [1.2, 5.37, 22.09], [1.81, 1.27, 22.53], [1.82, 4.1, 22.53], [4.3, 2.68, 23.06], [0.84, 2.68, 22.98], [3.37, 4.13, 23.49], [3.35, 1.24, 23.49], [3.95, 0.0, 23.87], [1.86, 3.47, 24.11], [1.82, 1.84, 24.14], [3.25, 2.63, 24.69], [0.75, 2.47, 46.76], [0.75, 5.16, 46.65], [0.75, 5.16, 44.21], [0.75, 2.48, 44.31], [0.75, 2.47, 41.58], [0.75, 5.16, 41.58], [0.75, 5.16, 39.03], [0.75, 2.47, 39.03], [0.75, 2.47, 36.48], [0.75, 5.16, 36.48], [0.75, 5.16, 33.93], [0.75, 2.47, 33.93], [0.75, 2.47, 31.38], [0.75, 5.16, 31.38], [0.73, 5.2, 28.86], [0.79, 2.4, 28.88], [0.68, 2.55, 26.44], [0.84, 4.86, 26.51], [3.31, 5.16, 46.76], [3.32, 2.47, 46.65], [3.31, 2.47, 44.21], [3.31, 5.16, 44.31], [3.31, 5.16, 41.58], [3.31, 2.47, 41.58], [3.31, 2.47, 39.03], [3.31, 5.16, 39.03], [3.31, 5.16, 36.48], [3.31, 2.47, 36.48], [3.31, 2.47, 33.93], [3.31, 5.16, 33.93], [3.31, 5.16, 31.38], [3.31, 2.47, 31.38], [3.28, 2.43, 28.84], [3.32, -0.05, 28.8], [3.22, 5.19, 26.21], [3.45, 2.54, 26.23]], "largest_force_eV_per_A": 0.06}, "run_times": ["structure search with the learned potential PET-MAD and D3 (106 atoms): 188 s on 16 vCPUs (AMD EPYC).", "r²SCAN+rVV10 potentials and edges of a bulk crystal in our DFT code, 2 runs (2 to 14 atoms): 4 to 6 s each on 16 vCPUs (AMD EPYC, Intel Xeon).", "HSE06 band edges of a bulk crystal in our DFT code (14 atoms): 8 s on 16 vCPUs (Intel Xeon).", "HSE06 band edges of a bulk crystal in our DFT code (2 atoms): 11 s on 16 vCPUs (Intel Xeon).", "r²SCAN+rVV10 relaxation of a slab in our DFT code, 3 runs (36 to 106 atoms): 79 to 573 s each on 16 vCPUs (Intel Xeon).", "r²SCAN+rVV10 single point of a slab in our DFT code, 3 runs (36 to 106 atoms): 30 to 96 s each on 16 vCPUs (Intel Xeon)."]}